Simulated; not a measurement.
{"series": "Core-level shifts of the host's atoms around an interstitial guest in rock-salt MgO", "what_changes": "the guest and the charge, and with them at times the shape or the kind of site", "about": "These values are gathered from the members' own records, and the series may have further members that aren't given here. A pair of members is compared in the methods that have both. The methods disagree on it if two put it in opposite orders, each by more than any stated margin, and it's otherwise too close to tell if one is within that margin. Signs are counted likewise. A percentage is null where the mean size is within the margin. Agreement between methods doesn't show that they're right.", "quantities": [{"quantity": "the O 1s shift of any O that is bonded to H, or else of the defect's own O, or else of the one whose bonds it changes most, or if our count of bonds finds none, of the one within 5.5 Å that has the largest initial-state shift, against its own site in the perfect crystal (or, if it's on none, the mean of the sites), in eV", "methods_and_checks": ["Each is a ΔSCF shift in VASP, with a whole core hole, on r²SCAN's structure in a cell of 160 sites, and is positive for a higher binding energy. A small v is a vacancy. This method missed its lab check: r²SCAN's shifts of hosts' atoms were a mean 56% off those measured for the same bonds at surfaces, at interfaces and in films, mostly too large at charged defects and too small at neutral ones, and its shifts of guests were 89% off. That of Si–H in silicon had the wrong sign, and no metal's line was checked."], "members": [{"member": "H_i(+1)", "note": "The O is on or near a site of its own, 1.0 Å from the nearest part of the defect, and has 1 H at 0.98 Å and 6 Mg at 2.17 to 2.29 Å.", "r²SCAN": 3.26, "HSE06": 3.27, "PBEsol": 3.01}, {"member": "H_i(-1)", "note": "The O is on or near a site of its own, 2.1 Å from the nearest part of the defect, and has 6 Mg at 1.97 to 2.24 Å. It was chosen for its initial-state shift.", "r²SCAN": -1.29, "HSE06": -1.27, "PBEsol": -1.22}], "agreement": {"margin": 0.1, "all methods": {"on_each_member's_sign": {"agree": 2, "disagree": 0}, "on_each_pair's_order": {"agree": 1, "disagree": 0}}, "HSE06 against r²SCAN": {"on_each_member's_sign": {"agree": 2, "disagree": 0}, "on_each_pair's_order": {"agree": 1, "disagree": 0}, "mean_difference": 0.015, "mean_absolute_difference_as_percent_of_the_mean_size": 0.7, "mean_absolute_difference_in_changes_between_members_as_percent_of_their_mean_size": 0.2}, "PBEsol against r²SCAN": {"on_each_member's_sign": {"agree": 2, "disagree": 0}, "on_each_pair's_order": {"agree": 1, "disagree": 0}, "mean_difference": -0.09, "mean_absolute_difference_as_percent_of_the_mean_size": 7.0, "mean_absolute_difference_in_changes_between_members_as_percent_of_their_mean_size": 7.0}}}, {"quantity": "the Mg 2p shift of the defect's own Mg, or else of the one whose bonds it changes most, or if our count of bonds finds none, of the one within 5.5 Å that has the largest initial-state shift, against its own site in the perfect crystal (or, if it's on none, the mean of the sites), in eV", "methods_and_checks": ["Each is a ΔSCF shift in VASP, with a whole core hole, on r²SCAN's structure in a cell of 160 sites, and is positive for a higher binding energy. A small v is a vacancy. This method missed its lab check: r²SCAN's shifts of hosts' atoms were a mean 56% off those measured for the same bonds at surfaces, at interfaces and in films, mostly too large at charged defects and too small at neutral ones, and its shifts of guests were 89% off. That of Si–H in silicon had the wrong sign, and no metal's line was checked. In our test on one pair of gas molecules, the frozen core of this PAW file for Mg made the Mg 2p shift 13% larger than all-electron ΔSCF's in PySCF."], "members": [{"member": "H_i(+1)", "note": "The Mg is on or near a site of its own, 1.9 Å from the nearest part of the defect, and has 1 H at 1.93 Å and 6 O at 1.97 to 2.29 Å.", "r²SCAN": 0.68, "HSE06": 0.67, "PBEsol": 0.65}, {"member": "H_i(-1)", "note": "The Mg is on or near a site of its own, 1.8 Å from the nearest part of the defect, and has 1 H at 1.76 Å and 6 O at 2.14 to 2.25 Å.", "r²SCAN": -0.43, "HSE06": -0.41, "PBEsol": -0.43}], "agreement": {"margin": 0.1, "all methods": {"on_each_member's_sign": {"agree": 2, "disagree": 0}, "on_each_pair's_order": {"agree": 1, "disagree": 0}}, "HSE06 against r²SCAN": {"on_each_member's_sign": {"agree": 2, "disagree": 0}, "on_each_pair's_order": {"agree": 1, "disagree": 0}, "mean_difference": 0.005, "mean_absolute_difference_as_percent_of_the_mean_size": 2.7, "mean_absolute_difference_in_changes_between_members_as_percent_of_their_mean_size": 2.7}, "PBEsol against r²SCAN": {"on_each_member's_sign": {"agree": 2, "disagree": 0}, "on_each_pair's_order": {"agree": 1, "disagree": 0}, "mean_difference": -0.015, "mean_absolute_difference_as_percent_of_the_mean_size": 2.7, "mean_absolute_difference_in_changes_between_members_as_percent_of_their_mean_size": 2.7}}}]}